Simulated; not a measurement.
{"formula": "SrSn4(PO4)6", "space_group": "R-3", "property": "Bader charges", "method": {"name": "r²SCAN, with Bader's analysis of the density", "program": "our DFT code", "known_error": "In our tests on over 100 crystals, our DFT code's and VASP's mean charges of an element differed by 0.01 e in the median, and by about 0.3 e at most, in perchlorates, where our DFT code's match a calculation with all the electrons."}, "notes": ["A Bader charge is not an oxidation state: in a salt it's usually smaller, and in an alloy it also counts how the atoms share the space.", "Our own script averages the atoms' charges, and gives any maximum of the density on a bond between two like atoms of a non-metal or metalloid to those atoms.", "The values leave out spin–orbit coupling.", "The remaining notes are on the crystal's structure and ground state.", "The gap in r²SCAN is typically 20 to 30% too narrow, by our tests."], "structure": {"cell": {"a": 8.338, "c": 23.307}, "sites": [["Sr", "3a", 0, 0, 0], ["Sn", "6c", 0, 0, 0.1481], ["Sn", "6c", 0, 0, 0.3493], ["P", "18f", 0.0011, 0.2901, 0.7488], ["O", "18f", 0.009, 0.8023, 0.194], ["O", "18f", 0.0349, 0.2001, 0.0889], ["O", "18f", 0.0846, 0.2255, 0.3994], ["O", "18f", 0.0895, 0.2326, 0.7007]], "relaxed_in": "r²SCAN", "starting_structure": "a guess, made by putting other elements into another crystal's structure, and relaxing or resizing it with learned potentials"}, "values": {"mean_charges_e": {"Sr": 1.73, "Sn": 2.77, "P": 3.91, "O": -1.51}, "mean_basin_volumes_Å3": {"Sr": 17.8, "Sn": 9.5, "P": 2.7, "O": 15.8}}, "ground_state": {"method": "r²SCAN", "program": "our DFT code", "energy_above_hull_meV_per_atom": 0, "magnetic_order": "none"}, "notes_on_the_results": {"notes": ["The basins leave out 3% of the cell, where the density is under 0.001 electrons per bohr³."]}, "run_times": {"this_property": ["Our DFT code, r²SCAN single point with Bader charges (35 atoms, 98 k-points): 25 s on 16 vCPUs (AMD EPYC)."]}}